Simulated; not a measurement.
{"material": "Pm-3m TaIr₃(100) on F-43m TaRuSb(100)", "family": "metals on semiconductors and insulators", "design": {"substrate": "TaRuSb", "film": "TaIr3", "fit": 1}, "method": "One abrupt interface between two stoichiometric slabs in vacuum, at 0 K, with the film strained to the substrate. Indices are on the axes of each space group's standard setting. Each crystal was relaxed beforehand in r²SCAN+rVV10 in VASP. The learned potential PET-MAD ranked its faces and endings, and with D3 chose the arrangement, and but for magnetic metals and some other magnets set the film's thinning and inner displacements and each slab's far face, which DFT holds as they are. r²SCAN+rVV10 in our DFT code (PAW, 480 eV, dipole correction) relaxed up to 6 Å on each side of the interface, and the same atoms of each slab alone, for up to three pairs of endings. The values are those of the pair with the highest work of separation less the cost of its two cuts, which is the potential's less what the bare slabs gain in DFT. Band edges are those of the unstrained bulk crystals in HSE06, plus any spin–orbit shift from r²SCAN in VASP, lined up by the atoms' potentials in each slab's middle, and followed to the interface along any field there.", "check_against_measurements": {"summary": "The barriers were compared with published measurements on 249 pairs, whatever face was measured and with a pair's two barriers related by its measured gap, and were 0.45 eV off for electrons and 0.53 for holes (root mean square), with the largest misses on wide gaps. Their differences between two substrates under one metal beat predicting none, though for electrons only narrowly without the gaps of over 5 eV, but those between two metals on one substrate didn't: they were 0.44 eV off against 0.38, though 70% of those measured at 0.2 eV or more had the right sign. The works were compared with those of 62 pairs, mostly from liquid drops on ceramics or glass and then raised by 28% (the median by which the solid metals' calculated surface energies exceed their liquids' measured surface tensions), and were 0.76 J/m² too high on average, most of all on nitrides, SiC and diamond, and their differences were worse than predicting none (1.04 against 0.54 J/m²). The dipole is unchecked. Where two metals' barriers were calculated to differ by 0.65 eV or more, the measured difference was typically a third of that, so a ranking of metals is the calculation's, and may not hold in real contacts. The 25 electron barriers that were calculated at 0.6 eV or less, with 1.5 eV or more for holes, were 0.5 eV too low on average. About a fifth of the library was added after this comparison: most of its magnets, ordered alloys and semimetals, every crystal of over 24 atoms, and those with Pr, Nd or a noble gas. Eleven electron barriers with those metals, seven of them Cr's, were then 0.77 eV off, or 0.43 without Cr on BN, which was 2.2 eV too low. Three more were stopped unfinished.", "properties": {"electron barrier": {"bar": "missed, with an error in a change of substrate of 0.63 eV, against a bar of 0.40 and 1.31 for predicting no change", "least_change_taken_as_resolved": "0.65 eV"}, "hole barrier": {"bar": "missed, with an error in a change of substrate of 0.80 eV, against a bar of 0.40 and 1.71 for predicting no change", "least_change_taken_as_resolved": "0.8 eV"}}, "failed": {"a barrier's change between two metals on one substrate": "an error of 0.44 eV, against a bar of 0.40 and 0.38 for predicting no change", "work of separation": "an error in a change of 1.04 J/m², against a bar of 0.45 and 0.54 for predicting no change"}}, "known_limit": "Against measurements of liquid metals on crystals with a gap, this method's works of separation did worse than predicting no change. They are those of ideal, clean faces, and can be many times the measured ones, above all on diamond, SiC and nitrides. Our DFT code often warns that a k-mesh, which is shifted off Γ, lacks the crystal's symmetry. For 107 bulk crystals with that warning, the HSE06 gaps were within 0.1 eV of VASP's. Its effect on the slabs is untested.", "warnings": ["Nothing tests how far the two crystals would react in time, or whether this interface could be grown. Other faces, endings or oxygen contents can give very different values."], "caution": "Some of these results are doubtful; see the notes after them.", "substrate": {"formula": "TaRuSb", "space_group": "F-43m", "lattice_lengths_A": [6.141, 6.141, 6.141], "face": "(100)", "cells_in_the_ending": 2, "outer_planes_before_relaxing": "Ru, Ta₂Sb₂ at 1.5 Å", "on_the_relaxed_bare_face": "each element's outermost atom lies at a depth of 0.0 Å for Ru, 1.0 Å for Sb and 1.3 Å for Ta", "hse06_gap_eV": 1.25, "r2scan_rvv10_gap_without_spin_orbit_coupling_eV": 0.86, "spin_orbit_coupling_included": true, "bare_ionisation_energy_eV": 4.64, "bare_electron_affinity_eV": 3.39}, "film": {"formula": "TaIr3", "space_group": "Pm-3m", "lattice_lengths_A": [3.886, 3.886, 3.886], "face": "(100)", "cells_in_the_ending": 1, "outer_planes_before_relaxing": "Ir₂, TaIr at 1.9 Å", "on_the_relaxed_bare_face": "each element's outermost atom lies at a depth of 0.0 Å for Ir and 1.7 Å for Ta", "note": "The lattice lengths are the unstrained crystal's, and the bare levels the strained film's.", "bare_work_function_eV": 5.03}, "fit": "5 cells of TaIr₃(100) on 4 of TaRuSb(100), with [02-1] along [01-1], in 75.4 Å² and 156 atoms; the film is strained by −0.1% and −0.1% in the plane and +0.2% along its normal", "values": {"electron_barrier_eV": 0.71, "hole_barrier_eV": 0.54, "work_of_separation_J_per_m2": 4.02, "shortest_distance_across_A": 2.53, "interface_dipole_eV": 0.93}, "standard_errors": {"work_of_separation_J_per_m2": 0.06, "electron_barrier_eV": 0.03, "hole_barrier_eV": 0.03, "interface_dipole_eV": 0.09, "shortest_distance_across_A": 0.01}, "definitions": {"electron_barrier_eV": "The substrate's conduction edge less the Fermi level.", "hole_barrier_eV": "The Fermi level less the substrate's valence edge.", "work_of_separation_J_per_m2": "The energy to part the interface into two relaxed slabs, with the film still strained.", "shortest_distance_across_A": "The shortest distance between an atom of the substrate and one of the film.", "interface_dipole_eV": "How far joining raises the film's levels against the substrate's, from where a common vacuum level puts them.", "standard_errors": "Rough allowances for tied endings, a field in a slab, charge in r²SCAN's bands or a semimetal's gap on the k-mesh. They aren't statistical, and leave out the method's own error."}, "search": ["the learned potential PET-MAD, with D3's dispersion, relaxed 32 placings of 2 pairs of endings, and has a work of separation of 3.97 J/m² for this one", "TaRuSb(100) is made neutral by a partly filled outer plane, and ends, before relaxing and in 2 cells of its face, in Ru, Ta₂Sb₂ at 1.5 Å", "TaIr₃ ends, before relaxing and in one cell of its face, in Ir₂, TaIr at 1.9 Å"], "other_endings": ["in the same DFT with TaIr₃ ending in TaIr, Ir₂ at 1.9 Å, which ranks 0.11 J/m² behind: electron barrier 0.64 eV, hole barrier 0.61 eV, dipole +1.11 eV and work of separation 3.89 J/m², with a bare work function of 5.14 eV for TaIr₃ and Ir–Ru nearest across (its joined cell's furthest atom, of Ir, moved 1.38 Å; less sure, for a field in a slab, states deep in a bare slab's gap, a rearranged joined cell and the start of a reaction or of mixing)", "another pair of endings ties with the first, in this ranking or in the potential's alone, so its values could have come first"], "bonding": "shortest distance across 2.53 Å (Ir–Ru, the film's atom first); contacts within 1.17 times their covalent radii and 0.7 Å of both atoms' shortest: Ir–Ru 10.6 per nm² at 2.53–2.60 Å, Ir–Ta 10.6 per nm² at 2.71–2.91 Å, Ir–Sb 10.6 per nm² at 2.73–2.98 Å", "structure": {"cell_A": [[0.0, 8.684, 0.0], [-8.684, 0.0, 0.0], [0.0, 0.0, 50.4]], "symbols": "Ru Ta Sb Ta Sb Ru Ru Ta Sb Ta Sb Ru Ru Ta Sb Ta Sb Ru Ru Ta Sb Ta Sb Ru Ru Ta Sb Ta Sb Ru Ru Ta Sb Ta Sb Ru Ru Ta Sb Ta Sb Ru Ru Ta Sb Ta Sb Ru Ru Ta Sb Ta Sb Ru Ru Ta Sb Ta Sb Ru Ru Ta Sb Ta Sb Ru Ru Ta Sb Ta Sb Ru Ru Ta Sb Ta Sb Ru Ru Ta Sb Ta Sb Ru Ru Ta Sb Ta Sb Ru Ru Ta Sb Ta Sb Ru Ta Ir Ir Ir Ta Ir Ir Ir Ta Ir Ir Ir Ta Ir Ir Ir Ta Ir Ir Ir Ta Ir Ir Ir Ta Ir Ir Ir Ta Ir Ir Ir Ta Ir Ir Ir Ta Ir Ir Ir Ta Ir Ir Ir Ta Ir Ir Ir Ta Ir Ir Ir Ta Ir Ir Ir Ta Ir Ir Ir", "substrate_atoms": 96, "positions_from_the_learned_potential_A": [[-8.68, 6.51, 7.69], [-2.03, 6.51, 9.04], [-0.0, 4.07, 8.71], [-2.31, 2.17, 9.04], [-0.0, 0.27, 8.71], [-2.17, 4.34, 10.46], [-6.51, 4.34, 10.46], [-0.0, 0.02, 11.95], [-2.18, 2.17, 12.01], [-0.0, 4.33, 11.95], [-6.51, 2.17, 12.01], [-0.0, 6.51, 13.5], [-0.0, 2.17, 13.5], [-2.17, 6.51, 15.04], [-8.68, 4.34, 15.04], [-2.17, 2.17, 15.04], [-0.0, 0.0, 15.04], [-2.17, 4.34, 16.57], [-6.51, 4.34, 16.57], [-8.68, 0.0, 18.11], [-2.17, 2.17, 18.11], [-8.68, 4.34, 18.11], [-6.51, 2.17, 18.11], [-8.68, 6.51, 19.64], [-8.68, 2.17, 19.64], [-6.51, 2.17, 21.18], [-8.68, 4.34, 21.18], [-2.17, 2.17, 21.18], [-8.68, 0.0, 21.18], [-2.17, 4.34, 22.71], [-6.51, 4.34, 22.71], [-8.68, 0.0, 24.25], [-2.17, 2.17, 24.25], [-0.0, 4.34, 24.25], [-6.51, 2.17, 24.25], [-8.68, 6.51, 25.78], [-8.68, 2.17, 25.78], [-6.51, 2.17, 27.3], [-8.68, 4.34, 27.31], [-2.17, 2.17, 27.3], [-8.68, 0.0, 27.32], [-2.17, 4.34, 28.83], [-6.51, 4.34, 28.8], [-8.66, 8.64, 30.4], [-2.27, 2.15, 30.32], [-0.02, 4.38, 30.4], [-6.41, 2.19, 30.32], [-8.68, 2.17, 31.49], [-4.34, 2.17, 7.69], [-6.38, 2.17, 9.04], [-4.34, 8.41, 8.71], [-6.66, 6.51, 9.04], [-4.34, 4.61, 8.71], [-6.51, 8.68, 10.46], [-2.17, 0.0, 10.46], [-4.34, 4.36, 11.95], [-6.52, 6.51, 12.01], [-4.34, 8.67, 11.95], [-2.17, 6.51, 12.01], [-4.34, 2.17, 13.5], [-4.34, 6.51, 13.5], [-6.51, 2.17, 15.04], [-4.34, 0.0, 15.04], [-6.51, 6.51, 15.04], [-4.34, 4.34, 15.04], [-6.51, 0.0, 16.57], [-2.17, 0.0, 16.57], [-4.34, 4.34, 18.11], [-6.51, 6.51, 18.11], [-4.34, 0.0, 18.11], [-2.17, 6.51, 18.11], [-4.34, 2.17, 19.64], [-4.34, 6.51, 19.64], [-2.17, 6.51, 21.18], [-4.34, 0.0, 21.18], [-6.51, 6.51, 21.18], [-4.34, 4.34, 21.18], [-6.51, 0.0, 22.71], [-2.17, 0.0, 22.71], [-4.34, 4.34, 24.25], [-6.51, 6.51, 24.25], [-4.34, 0.0, 24.25], [-2.17, 6.51, 24.25], [-4.34, 2.17, 25.78], [-4.34, 6.51, 25.78], [-2.16, 6.51, 27.3], [-4.34, 8.68, 27.31], [-6.52, 6.52, 27.3], [-4.34, 4.34, 27.31], [-6.51, 0.0, 28.83], [-2.17, 8.68, 28.8], [-4.32, 4.31, 30.38], [-6.61, 6.49, 30.33], [-4.36, 0.03, 30.39], [-2.07, 6.53, 30.33], [-4.34, 6.51, 31.52], [-0.0, 2.17, 42.7], [-6.08, 1.3, 42.71], [-6.95, 3.04, 40.82], [-7.82, 0.43, 40.82], [-0.01, 2.17, 38.81], [-6.08, 1.3, 38.86], [-6.96, 3.05, 36.94], [-7.81, 0.44, 36.93], [-0.0, 2.17, 34.89], [-6.11, 1.31, 35.0], [-6.89, 3.06, 33.12], [-7.81, 0.34, 33.12], [-5.21, 3.91, 42.7], [-2.61, 3.04, 42.71], [-3.48, 4.78, 40.82], [-4.35, 2.17, 40.82], [-5.22, 3.91, 38.81], [-2.61, 3.04, 38.86], [-3.47, 4.79, 36.9], [-4.35, 2.17, 36.92], [-5.16, 3.88, 34.91], [-2.58, 3.03, 35.0], [-3.47, 4.64, 33.07], [-4.35, 2.17, 32.04], [-6.95, 7.38, 42.7], [-4.34, 6.51, 42.71], [-5.22, 8.25, 40.82], [-6.08, 5.64, 40.82], [-6.95, 7.38, 38.81], [-4.35, 6.51, 38.86], [-5.22, 8.24, 36.9], [-6.07, 5.64, 36.9], [-6.99, 7.31, 34.9], [-4.35, 6.51, 34.91], [-5.22, 8.38, 33.08], [-6.17, 5.63, 33.09], [-3.48, 0.44, 42.7], [-0.87, 8.25, 42.71], [-1.74, 1.3, 40.82], [-2.61, 7.38, 40.82], [-3.48, 0.44, 38.81], [-0.87, 8.25, 38.86], [-1.74, 1.29, 36.93], [-2.62, 7.39, 36.9], [-3.54, 0.46, 34.91], [-0.87, 8.29, 35.0], [-1.8, 1.28, 33.12], [-2.52, 7.4, 33.09], [-1.74, 5.65, 42.7], [-7.82, 4.78, 42.71], [-0.0, 6.51, 40.82], [-0.87, 3.91, 40.82], [-1.74, 5.65, 38.81], [-7.82, 4.78, 38.86], [-0.01, 6.51, 36.92], [-0.89, 3.9, 36.93], [-1.7, 5.71, 34.9], [-7.82, 4.74, 35.0], [-0.0, 6.51, 32.08], [-0.88, 4.0, 33.12]], "relaxed_positions_A": [[-8.68, 6.51, 7.69], [-2.03, 6.51, 9.04], [-0.0, 4.07, 8.71], [-2.31, 2.17, 9.04], [-0.0, 0.27, 8.71], [-2.17, 4.34, 10.46], [-6.51, 4.34, 10.46], [-0.0, 0.02, 11.95], [-2.18, 2.17, 12.01], [-0.0, 4.33, 11.95], [-6.51, 2.17, 12.01], [0.0, 6.51, 13.5], [0.0, 2.17, 13.5], [-2.17, 6.51, 15.04], [-8.68, 4.34, 15.04], [-2.17, 2.17, 15.04], [0.0, 0.0, 15.04], [-2.17, 4.34, 16.57], [-6.51, 4.34, 16.57], [-8.68, 0.0, 18.11], [-2.17, 2.17, 18.11], [-8.68, 4.34, 18.11], [-6.51, 2.17, 18.11], [-8.68, 6.51, 19.64], [-8.68, 2.17, 19.64], [-6.51, 2.17, 21.18], [-8.68, 4.34, 21.18], [-2.17, 2.17, 21.18], [-8.68, 0.0, 21.18], [-2.17, 4.34, 22.71], [-6.51, 4.34, 22.71], [-8.68, 0.0, 24.25], [-2.17, 2.17, 24.25], [0.0, 4.34, 24.25], [-6.51, 2.17, 24.25], [-8.68, 6.51, 25.78], [-8.68, 2.17, 25.78], [-6.5, 2.17, 27.32], [-8.69, 4.34, 27.32], [-2.18, 2.17, 27.32], [-8.68, 0.0, 27.32], [-2.17, 4.35, 28.86], [-6.51, 4.35, 28.84], [-8.69, 8.65, 30.43], [-2.27, 2.16, 30.36], [0.0, 4.37, 30.43], [-6.41, 2.19, 30.36], [-8.68, 2.17, 31.53], [-4.34, 2.17, 7.69], [-6.38, 2.17, 9.04], [-4.34, 8.41, 8.71], [-6.66, 6.51, 9.04], [-4.34, 4.61, 8.71], [-6.51, 8.68, 10.46], [-2.17, 0.0, 10.46], [-4.34, 4.36, 11.95], [-6.52, 6.51, 12.01], [-4.34, 8.67, 11.95], [-2.17, 6.51, 12.01], [-4.34, 2.17, 13.5], [-4.34, 6.51, 13.5], [-6.51, 2.17, 15.04], [-4.34, 0.0, 15.04], [-6.51, 6.51, 15.04], [-4.34, 4.34, 15.04], [-6.51, 0.0, 16.57], [-2.17, 0.0, 16.57], [-4.34, 4.34, 18.11], [-6.51, 6.51, 18.11], [-4.34, 0.0, 18.11], [-2.17, 6.51, 18.11], [-4.34, 2.17, 19.64], [-4.34, 6.51, 19.64], [-2.17, 6.51, 21.18], [-4.34, 0.0, 21.18], [-6.51, 6.51, 21.18], [-4.34, 4.34, 21.18], [-6.51, 0.0, 22.71], [-2.17, 0.0, 22.71], [-4.34, 4.34, 24.25], [-6.51, 6.51, 24.25], [-4.34, 0.0, 24.25], [-2.17, 6.51, 24.25], [-4.34, 2.17, 25.78], [-4.34, 6.51, 25.78], [-2.16, 6.51, 27.32], [-4.35, 8.68, 27.32], [-6.52, 6.51, 27.32], [-4.34, 4.34, 27.32], [-6.51, -0.0, 28.86], [-2.18, 8.68, 28.84], [-4.32, 4.33, 30.45], [-6.57, 6.5, 30.36], [-4.37, 0.01, 30.45], [-2.11, 6.52, 30.36], [-4.34, 6.51, 31.68], [0.0, 2.17, 42.73], [-6.08, 1.3, 42.74], [-6.95, 3.04, 40.85], [-7.81, 0.43, 40.86], [-0.0, 2.17, 38.85], [-6.08, 1.3, 38.89], [-6.96, 3.04, 36.97], [-7.8, 0.44, 36.96], [-0.0, 2.17, 34.9], [-6.08, 1.33, 35.03], [-6.92, 3.08, 33.15], [-7.79, 0.36, 33.17], [-5.21, 3.91, 42.73], [-2.6, 3.04, 42.74], [-3.47, 4.78, 40.85], [-4.34, 2.17, 40.86], [-5.21, 3.91, 38.85], [-2.61, 3.04, 38.89], [-3.47, 4.79, 36.93], [-4.34, 2.17, 36.96], [-5.18, 3.91, 34.94], [-2.61, 3.01, 35.03], [-3.48, 4.58, 33.09], [-4.34, 2.17, 32.14], [-6.95, 7.38, 42.73], [-4.34, 6.51, 42.74], [-5.21, 8.25, 40.85], [-6.08, 5.64, 40.86], [-6.95, 7.38, 38.85], [-4.34, 6.51, 38.89], [-5.22, 8.24, 36.93], [-6.06, 5.63, 36.94], [-6.98, 7.34, 34.95], [-4.34, 6.51, 34.92], [-5.2, 8.45, 33.09], [-6.27, 5.67, 33.1], [-3.47, 0.43, 42.73], [-0.87, 8.25, 42.74], [-1.74, 1.3, 40.85], [-2.6, 7.38, 40.86], [-3.48, 0.43, 38.85], [-0.87, 8.25, 38.89], [-1.73, 1.3, 36.97], [-2.62, 7.39, 36.94], [-3.5, 0.43, 34.94], [-0.87, 8.28, 35.04], [-1.77, 1.26, 33.15], [-2.42, 7.35, 33.1], [-1.74, 5.65, 42.73], [-7.81, 4.77, 42.74], [-0.0, 6.51, 40.85], [-0.87, 3.91, 40.86], [-1.74, 5.64, 38.85], [-7.82, 4.77, 38.89], [-0.0, 6.51, 36.95], [-0.88, 3.9, 36.96], [-1.71, 5.69, 34.95], [-7.82, 4.74, 35.04], [-0.0, 6.51, 32.09], [-0.9, 3.98, 33.17]], "largest_force_eV_per_A": 0.023}, "notes_on_the_results": {"warnings": ["The slab of TaRuSb carries a field, by which its levels are put 0.24 eV higher at the interface than in its middle. The values are less sure for that.", "Alone, the slab of TaRuSb has states deep in its gap, as a face that isn't fully reconstructed does. Its bare levels, the dipole and the work may therefore be far from a real surface's, and so may the line-up where the crystals hardly bond."]}, "run_times": ["structure search with the learned potential PET-MAD and D3 (156 atoms): 253 s on 16 vCPUs (Intel Xeon).", "r²SCAN+rVV10 potentials and edges of a bulk crystal in our DFT code (3 atoms): 5 s on 16 vCPUs (AMD EPYC).", "HSE06 band edges of a bulk crystal in our DFT code (3 atoms): 8 s on 16 vCPUs (AMD EPYC).", "r²SCAN+rVV10 relaxation of a slab in our DFT code, 5 runs (60 to 156 atoms): 50 to 890 s each on 16 vCPUs (Intel Xeon).", "r²SCAN+rVV10 single point of a slab in our DFT code, 2 runs (156 atoms): 183 to 357 s each on 60 vCPUs (AMD EPYC, Intel Xeon).", "r²SCAN+rVV10 single point of a slab in our DFT code, 3 runs (60 to 96 atoms): 35 to 255 s each on 16 vCPUs (Intel Xeon)."]}